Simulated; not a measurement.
{"property": "energy of slip along a plane", "host": "GaN", "host_structure": "zinc-blende", "slip": "slip by 1/2[1 -1 0] on (1 1 1), in the glide set", "series": ["The slip by 1/2[1 -1 0] on (1 1 1), in the glide set in zinc-blende crystals", "Slip in zinc-blende GaN"], "definition": "It's the generalised stacking-fault energy: the excess over the perfect crystal, for each unit of area, as the crystal above a plane slips on that below. Its highest value is the unstable fault energy, and isn't a dislocation's Peierls barrier. On the straight path the atoms and the cell relax only along the normal. Its second half mirrors its first. On the free path they also relax sideways, at right angles to the vector. No atom relaxes along the vector, and the plane keeps its smallest cell, so a lower route may exist.", "method": "r²SCAN, with plane waves and PAW, in a leaning periodic cell of 16 atoms with no vacuum, and one slip plane in its 21 Å. The learned potential PET-MAD mapped 121 shifts, up to 1.1 Å to either side of the straight path. Its lowest route gave the free path's starts. The plane waves faded out smoothly about a cutoff of 510 eV, with Gaussian smearing of 0.05 eV, and energies are taken to zero width. It was relaxed on 9×9×1 k-points, and its energy is on 14×14×1. The DFT code's search for lower electronic states ran on each final structure, and included magnetic ones. HSE06, PBEsol and LDA repeated the highest points as single points on r²SCAN's structures, at 480, 480 and 480 eV. The structures were scaled by 1.000 for PBEsol and 0.991 for LDA, which brings the pure host to that functional's own volume. HSE06 took the coarser mesh, and its energies add r²SCAN's change from that to the finer one. There is no spin–orbit coupling, and no vibration or temperature. Neighbours are listed out to 2.38 Å, or to 1.22 times the nearest one's distance if that is more.", "known_errors": "The energy of slip hasn't been checked against measurements. Cells half as long again moved six curves' tops by 0.3% on average. A search on a wider grid, with about four times the points, found no lower unbroken path for any of 20 curves drawn at random.", "doubts": ["Some of these results are doubtful; see the notes after them."], "geometry_r2SCAN": {"vector_in_the_printed_cells_ang": [1.59, -2.755, 0.0], "its_length_ang": 3.181, "gap_between_the_atomic_planes_ang": 0.649}, "straight_path": {"highest_energy_mJ_per_m2": {"r2SCAN": 6849, "HSE06": 7119, "PBEsol": 6460, "LDA": 6843}, "agreement": "The methods agree on the sign. They span 659, or 10% of their mean size.", "its_share_of_the_vector": 0.5, "steepest_slope_r2SCAN_GPa": 77.93, "curve_r2SCAN": {"share_of_the_vector": [0.083, 0.167, 0.25, 0.333, 0.417, 0.5], "energy_mJ_per_m2": [774, 2660, 4556, 5880, 6616, 6849], "restoring_stress_GPa": [56.05, 77.84, 61.91, 38.06, 17.86, 0.0], "expansion_along_the_normal_ang": [0.06, 0.23, 0.41, 0.55, 0.63, 0.65], "gap_on_the_mesh_eV": [2.15, 1.14, 0.31, 0.08, 0.06, 0.02], "shortest_distance_across_the_plane_ang": ["N–Ga 1.77", "N–Ga 1.68", "N–Ga 1.65", "N–Ga 1.65", "N–Ga 1.65", "N–Ga 1.65"]}, "at_the_highest_point_r2SCAN": {"on_the_coarser_mesh_mJ_per_m2": 6848, "nearest_inequivalent_atoms": [{"element": "N", "height_ang": -3.23, "neighbours_ang": "1 Ga at 1.924, 3 Ga at 1.957", "bader_charge_e": -1.64}, {"element": "Ga", "height_ang": -2.55, "neighbours_ang": "1 N at 1.863, 3 N at 1.957", "bader_charge_e": 1.71}, {"element": "N", "height_ang": -0.69, "neighbours_ang": "1 Ga at 1.654, 1 Ga at 1.863", "bader_charge_e": -1.38}, {"element": "Ga", "height_ang": 0.69, "neighbours_ang": "1 N at 1.654, 1 N at 1.906", "bader_charge_e": 1.28}, {"element": "N", "height_ang": 2.59, "neighbours_ang": "1 Ga at 1.906, 3 Ga at 1.956", "bader_charge_e": -1.63}, {"element": "Ga", "height_ang": 3.27, "neighbours_ang": "1 N at 1.923, 3 N at 1.956", "bader_charge_e": 1.66}], "cell_ang": [[3.181, 0.0, 0.0], [1.59, 2.755, 0.0], [0.795, 0.459, 21.43]], "atoms_ang": ["Ga 1.590 0.918 0.451", "N 1.590 0.918 2.375", "Ga 3.181 1.837 3.053", "N 3.181 1.837 4.977", "Ga 4.771 2.755 5.656", "N 4.771 2.755 7.580", "Ga 1.590 0.918 8.256", "N 1.590 0.918 10.119", "Ga 0.795 0.459 11.495", "N 0.795 0.459 13.401", "Ga 2.386 1.377 14.073", "N 2.386 1.377 15.996", "Ga 3.976 2.296 16.677", "N 3.976 2.296 18.600", "Ga 0.795 0.459 19.279", "N 0.795 0.459 21.202"]}}, "free_path": {"highest_energy_mJ_per_m2": {"r2SCAN": 1842, "HSE06": 1853, "PBEsol": 1775, "LDA": 1894}, "agreement": "The methods agree on the sign. They span 119, or 6% of their mean size.", "its_share_of_the_vector": 0.25, "curve_r2SCAN": {"share_of_the_vector": [0.083, 0.167, 0.25, 0.333, 0.417, 0.5, 0.583, 0.667, 0.75, 0.833, 0.917], "energy_mJ_per_m2": [631, 1520, 1842, 1494, 586, -53.7, 586, 1494, 1842, 1520, 631], "restoring_stress_GPa": [37.72, 24.63, -0.47, -25.56, -38.2, 0.0, 38.2, 25.56, 0.47, -24.63, -37.72], "expansion_along_the_normal_ang": [0.05, 0.13, 0.16, 0.12, 0.04, -0.01, 0.04, 0.12, 0.16, 0.13, 0.05], "move_to_the_side_ang": [-0.09, -0.27, -0.48, -0.67, -0.84, -0.92, -0.84, -0.67, -0.48, -0.27, -0.09], "gap_on_the_mesh_eV": [2.19, 1.69, 1.57, 1.74, 2.25, 2.6, 2.25, 1.74, 1.57, 1.69, 2.19], "shortest_distance_across_the_plane_ang": ["N–Ga 1.82", "N–Ga 1.79", "N–Ga 1.80", "N–Ga 1.79", "N–Ga 1.82", "N–Ga 1.95", "N–Ga 1.82", "N–Ga 1.79", "N–Ga 1.80", "N–Ga 1.79", "N–Ga 1.82"]}, "at_the_highest_point_r2SCAN": {"on_the_coarser_mesh_mJ_per_m2": 1843, "nearest_inequivalent_atoms": [{"element": "N", "height_ang": -2.99, "neighbours_ang": "1 Ga at 1.938, 3 Ga at 1.951", "bader_charge_e": -1.65}, {"element": "Ga", "height_ang": -2.33, "neighbours_ang": "1 N at 1.914, 3 N at 1.951", "bader_charge_e": 1.68}, {"element": "N", "height_ang": -0.42, "neighbours_ang": "2 Ga at 1.800, 1 Ga at 1.914", "bader_charge_e": -1.64}, {"element": "Ga", "height_ang": 0.42, "neighbours_ang": "2 N at 1.800, 1 N at 1.933", "bader_charge_e": 1.61}, {"element": "N", "height_ang": 2.35, "neighbours_ang": "1 Ga at 1.933, 3 Ga at 1.951", "bader_charge_e": -1.66}, {"element": "Ga", "height_ang": 3.01, "neighbours_ang": "1 N at 1.938, 3 N at 1.951", "bader_charge_e": 1.66}], "cell_ang": [[3.181, 0.0, 0.0], [1.59, 2.755, 0.0], [-0.016, 0.909, 20.936]], "atoms_ang": ["Ga 1.560 0.901 0.396", "N 1.560 0.901 2.334", "Ga 3.150 1.819 2.995", "N 3.150 1.819 4.932", "Ga 1.560 2.737 5.594", "N 1.558 2.736 7.531", "Ga 1.556 0.898 8.189", "N 1.543 0.891 10.103", "Ga 3.134 0.891 10.946", "N 3.133 0.890 12.878", "Ga 1.540 1.807 13.535", "N 1.544 1.810 15.473", "Ga 3.135 2.728 16.134", "N 3.135 2.728 18.072", "Ga 3.135 0.892 18.733", "N 3.135 0.891 20.671"]}}, "perfect_crystal_r2SCAN": {"space_group": "F-43m (216)", "unstrained_cell_to_which_the_indices_refer": {"a_ang": 4.499, "b_ang": 4.499, "c_ang": 4.499, "alpha": 90.0, "beta": 90.0, "gamma": 90.0}, "bulk_modulus_at_fixed_shape_and_sites_GPa": 196, "unstrained_gap_eV": 2.18, "atoms": [{"element": "Ga", "neighbours_ang": "4 N at 1.948", "bader_charge_e": 1.66}, {"element": "N", "neighbours_ang": "4 Ga at 1.948", "bader_charge_e": -1.66}]}, "notes_on_the_results": {"doubts": ["In HSE06 the DFT code warned of gap_may_close. That is a numerical caution on a cell with little or no gap, and not a finding."]}, "run_times": ["r²SCAN relaxation of the perfect crystal, in the DFT code (2 atoms): 8 s on 8 vCPUs (AMD EPYC).", "a search of paths of slip on the learned potential PET-MAD (10 atoms): 22 s on 16 vCPUs (AMD EPYC).", "r²SCAN single points of the perfect crystal, in the DFT code (16 atoms): 109 s on 8 vCPUs (Intel Xeon).", "r²SCAN relaxations and single points along a slip, in the DFT code, 3 runs (16 atoms): 124 to 1,165 s each on 16 vCPUs (AMD EPYC, Intel Xeon).", "HSE06 single points on r²SCAN's structures, in the DFT code (16 atoms): 1,072 s on 16 vCPUs (Intel Xeon).", "PBEsol search for the perfect crystal's volume, in the DFT code (2 atoms): 4 s on 8 vCPUs (AMD EPYC).", "PBEsol single points on r²SCAN's structures, in the DFT code (16 atoms): 73 s on 16 vCPUs (Intel Xeon).", "LDA search for the perfect crystal's volume, in the DFT code (2 atoms): 5 s on 8 vCPUs (AMD EPYC).", "LDA single points on r²SCAN's structures, in the DFT code (16 atoms): 82 s on 16 vCPUs (AMD EPYC 9755)."]}